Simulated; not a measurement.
{"formula": "Ba4US6", "space_group": "R-3c", "property": "magnetic ordering temperature, exchange couplings and magnons", "method": {"name": "r²SCAN+rVV10 fit to collinear orders' energies, with a classical Monte Carlo", "program": "The DFT code and UppASD 6.0.2", "known_error": "Our tests had too few crystals with such spins to give its error."}, "notes": ["These values belong to the calculated collinear order, which may well not be the real one, and another order would have others.", "The couplings are from the energies of collinear orders, with the relaxed crystal held. 10 runs were made, in cells of up to 44 atoms. The k-meshes have 16 to 32 points.", "The Curie–Weiss temperature is much rougher than an ordering temperature, and can have the wrong sign where couplings compete.", "With the same couplings, quantum spins S would have mean-field and Curie–Weiss temperatures (S + 1)/S times as large as these classical ones.", "The remaining notes are on the crystal's structure and ground state.", "A partly filled 5f shell has several states in r²SCAN, and a calculation can end in one that is up to 0.1 eV per atom above the lowest, with another gap and another ranking of the magnetic orders.", "The ground state's moments on uranium are the spins alone, without the orbital moments that spin–orbit coupling brings. The real moments on uranium, and their order, may be quite different, or they may vanish.", "r²SCAN puts the filled 5f levels of uranium too high and the empty ones too low, so the real gap may be much wider than r²SCAN's.", "With spin–orbit coupling a gap in r²SCAN+rVV10 is usually too narrow, so it needn't be nearer the real one than the gap without.", "r²SCAN+rVV10 can choose the wrong magnetic order, or give one to a crystal that really has none."], "caution": "Some of these results are doubtful; see the notes after them.", "structure": {"cell": {"a": 12.207, "c": 15.185}, "sites": [["Ba", "6a", 0, 0, 0.25], ["Ba", "18e", 0.3715, 0, 0.25], ["U", "6b", 0, 0, 0], ["S", "36f", 0.027, 0.1923, 0.3955]], "relaxed_in": "r²SCAN+rVV10", "starting_structure": "a guess, made by putting other elements into another crystal's structure, and relaxing or resizing it with learned potentials"}, "values": {"neel_temperature_K": null}, "ground_state": {"method": "r²SCAN+rVV10", "program": "dft", "energy_above_hull_meV_per_atom": 0, "magnetic_order": "antiferromagnetic", "kind_of_order_is_decided_in_this_method": false}, "notes_on_the_results": {"notes": ["Because of the f moments of U, none of the figures below is given as a value.", "They are fitted to E = −Σ J e·e over pairs of unit vectors, so a positive J favours parallel spins. There are 3 couplings, out to 8.7 Å, which take in those of longer bonds. The fit misses the energies by 0.01 meV per spin, where those energies span 0.98 meV per spin. The spins are U 2.0 μB, by the orders' net moments. Spin–orbit coupling is left out, and the functional describes the f moments of U badly, so what follows may be far from the truth.", "The chief couplings in meV, each with the first atom's number of such neighbours and how their spins lie: U–U +0.04 (6 at 7.49 Å, opposed), −0.38 (2 at 7.59 Å, opposed), +0.08 (6 at 8.68 Å, parallel).", "All of one atom's couplings add up to: U +0.96 meV. In such a sum each counts as positive where it favours this order. In the model, parallel spins lie 0.50 meV per spin above this order, with the structure held.", "In the model this order is stable against every small turn, so no spiral, canting or other order lies lower.", "In a classical Monte Carlo (UppASD) it orders at 2.1 K, against 3.7 K in mean field. The order's stiffness depends on distant couplings, which stand in for all longer ones, so the Monte Carlo's figure is rough. The Curie–Weiss temperature is −0.15 K for these classical spins.", "Magnons, by UppASD's linear spin-wave theory without anisotropy: their band is 1.4 meV wide, and long waves travel at 0.78 km/s in the fastest direction and 0.25 in the slowest. But the long waves depend too much on distant couplings for that to be given as a value.", "The remaining notes are on the crystal's structure and ground state.", "The magnetic order is undecided, since the lowest states are too close to rank with confidence. The spins lie 7.5 Å or more apart and hardly couple, so they would be paramagnetic at all but the lowest temperatures.", "The gap depends on the order: in r²SCAN+rVV10 and on the same k-points, another state, with a net moment of 2.0 μB per formula unit, has a gap that is 0.11 eV narrower."]}, "run_times": {"this_property": ["r²SCAN+rVV10 single point, 10 runs (spin-polarised): from 18 s (22 atoms, 32 k-points) to 66 s (44 atoms, 16 k-points) on 16 vCPUs, summing to 6.3 min.", "UppASD, classical Heisenberg Monte Carlo temperature scan with the model's ground state and spin waves (2 spins and 14 couplings per cell, supercells of some thousands of spins): 15 s on 16 vCPUs (Intel Xeon).", "Together these used 1.7 vCPU-hours."]}}